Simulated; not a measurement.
{"series": "Core-level shifts of Ti in bulk 2H-MoS₂", "what_changes": "its site, its partner and the charge", "about": "These values are gathered from the members' own records, and the series may have further members that aren't given here. A pair of members is compared in the methods that have both. The methods disagree on it if two put it in opposite orders, each by more than any stated margin, and it's otherwise too close to tell if one is within that margin. Signs are counted likewise. A percentage is null where the mean size is within the margin. Agreement between methods doesn't show that they're right.", "quantities": [{"quantity": "its Ti 2p shift, against the line of Ti_Mo(-2) in the same crystal, in eV", "methods_and_checks": ["Each is a ΔSCF shift in VASP, with a whole core hole, on r²SCAN's structure in a cell of 120 sites, and is positive for a higher binding energy. A small v is a vacancy. This method missed its lab check: r²SCAN's shifts of hosts' atoms were a mean 56% off those measured for the same bonds at surfaces, at interfaces and in films, mostly too large at charged defects and too small at neutral ones, and its shifts of guests were 89% off. That of Si–H in silicon had the wrong sign, and no metal's line was checked."], "members": [{"member": "Cl_S–Ti_Mo(-1)", "note": "The Ti has 5 S at 2.39 to 2.40 Å and 1 Cl at 2.47 Å.", "r²SCAN": 0.63, "HSE06": 0.64, "PBEsol": 0.61}, {"member": "F_S–Ti_Mo(-1)", "note": "The Ti has 1 F at 2.17 Å and 5 S at 2.39 to 2.40 Å.", "r²SCAN": 0.73, "HSE06": 0.74, "PBEsol": 0.71}, {"member": "N_S–Ti_Mo(-1)", "note": "The Ti has 1 N at 1.97 Å and 5 S at 2.43 to 2.49 Å.", "r²SCAN": 0.66, "HSE06": 0.74, "PBEsol": 0.61}, {"member": "O_S–Ti_Mo(-2)", "note": "The Ti has 1 O at 2.02 Å and 5 S at 2.41 to 2.42 Å.", "r²SCAN": 0.22, "HSE06": 0.24, "PBEsol": 0.2}, {"member": "Se_S–Ti_Mo(-2)", "note": "The Ti has 5 S at 2.40 Å and 1 Se at 2.52 Å.", "r²SCAN": -0.03, "HSE06": -0.04, "PBEsol": -0.03}, {"member": "Ti_Mo(0)", "note": "The Ti has 6 S at 2.40 to 2.41 Å. With the hole the far atoms feel only part of the charge that they do of a hole in the perfect crystal (41% in r²SCAN and 46% in PBEsol). So some charge may have fallen towards that hole, or another final state may lie close by, and this shift is less sure.", "r²SCAN": 0.82, "PBEsol": 0.77}, {"member": "Ti_Mo–H_i(-1)", "note": "The Ti has 6 S at 2.39 to 2.42 Å.", "r²SCAN": 0.5, "HSE06": 0.5, "PBEsol": 0.49}, {"member": "Ti_Mo–v_S(-2)", "note": "The Ti has 5 S at 2.37 to 2.39 Å.", "r²SCAN": 0.07, "HSE06": 0.06, "PBEsol": 0.08}], "agreement": {"margin": 0.1, "all methods": {"on_each_member's_sign": {"agree": 6, "disagree": 0, "too_close_to_tell": 2}, "on_each_pair's_order": {"agree": 23, "disagree": 0, "too_close_to_tell": 5}}, "PBEsol against r²SCAN": {"on_each_member's_sign": {"agree": 6, "disagree": 0, "too_close_to_tell": 2}, "on_each_pair's_order": {"agree": 23, "disagree": 0, "too_close_to_tell": 5}, "mean_difference": -0.02, "mean_absolute_difference_as_percent_of_the_mean_size": 4.9, "mean_absolute_difference_in_changes_between_members_as_percent_of_their_mean_size": 6.5}, "HSE06 against r²SCAN": {"on_each_member's_sign": {"agree": 5, "disagree": 0, "too_close_to_tell": 2}, "on_each_pair's_order": {"agree": 17, "disagree": 0, "too_close_to_tell": 4}, "mean_difference": 0.0143, "mean_absolute_difference_as_percent_of_the_mean_size": 4.9, "mean_absolute_difference_in_changes_between_members_as_percent_of_their_mean_size": 8.8}}}]}